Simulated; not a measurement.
{"reaction": "CoCp(CO)2 + Si(NH2)4 → Co(NHSi(NH2)3)(CO)2 + CpH", "site": "Si(NH2)4 stands for an amino group. The surface is silicon nitride.", "what": "Exchange. It breaks Co–C and H–N, and makes Co–N and H–C.", "abbreviations": {"CpH": "cyclopentadiene, C5H6", "Cp": "cyclopentadienyl, C5H5"}, "about": "In area-selective deposition, unwanted growth often starts at a few sites or flaws of the surface that should stay bare. This is one first reaction at such a site, of a precursor, a fragment of one, an inhibitor, a co-reactant or a by-product. The second reactant is a small molecule that stands for one site of a surface, and its other groups only cap the bonds that would go on into the solid. It's free in the gas, so it lacks the solid's stiffness, crowding and neighbouring sites, and a cap that bends round and binds can set a value or a trend. Each molecule is taken as a monomer, though some dimerise, as many of Al's do. The entropies and rates are those of two free molecules, so they don't give a chance of sticking to a surface. The reaction was listed by rule, so the same pair may react faster in another way, and its molecules may never have been made. A complex may be held by a cap, and needn't be the lowest. Formulas show which atoms were joined at the start, and no multiple bonds.", "method": {"program": "PySCF 2.15.1, in Gaussian basis sets with density fitting. Elements beyond Kr have scalar-relativistic core potentials, and lighter ones no relativity.", "search": "The learned potential OrbMol-v2 searched each molecule's shapes, conformers and spins. It sought the path from random guesses with the bonds half made, and by drawing the free molecules together, and followed each saddle down on both sides. Isomers of one complex are taken to interconvert freely.", "structures": "The lowest few forms of each molecule and the lowest path's saddles were relaxed in ωB97X-D3(BJ), in def2-TZVP with def2-SVP on C and H. So were that path's intermediates, and the reactants' complex and the deepest one where the potential binds them by over 34 kJ/mol, in one whole spin. That functional also gave the harmonic vibrations (by finite differences), the dipoles, the Mayer bond orders and the Hirshfeld charges, whose free atoms are spherical, spin-restricted Hartree–Fock ones.", "energies": "Single points on those structures in def2-TZVPD, with no counterpoise correction. ωB97M-V is the main method, and each molecule has the spin that is lowest in it. Open shells are unrestricted, and so is a singlet saddle, pair's complex or molecule with a partly filled d shell, where ωB97X-D3(BJ) finds that lower. Those states were tested for stability only in that functional, from which the others start. The d⁰ molecules of Cr, Ru and Os were tested too, unless a doubt says otherwise, but are taken as open shells only where all four functionals prefer that by 8 kJ/mol or more, since exact exchange favours it. Other singlet molecules are restricted and untested. r²SCAN has no exact exchange, and usually puts barriers too low. Spin–orbit coupling is left out, but for the levels of free O, OH and halogen atoms, which are from separate first-order PBE0 runs in our DFT code.", "thermal_terms": "Ideal gases at 1 bar, of rigid rotors with unscaled harmonic vibrations, each in one conformer. The entropy of modes under about 100 cm⁻¹ is damped by Grimme's formula. All the methods share these terms.", "rates": "Transition-state theory from the free reactants over each saddle, with Eckart's tunnelling. That is in series with their meeting, as hard spheres 5 Å across, and with the products' parting, by detailed balance with such a meeting (or for a single product, with its falling apart at kT/h). They're forward rates, in the limit of high pressure, with any complex in a steady state. An error of 10 kJ/mol changes one eightfold at 300 °C. The shared entropies' error can be tenfold too, and isn't in the spread."}, "known_errors": ["Against measurements on small molecules, ωB97M-V missed three of our five marks. Its reaction enthalpies are off by 7 kJ/mol on average (8%) in 27 cases with no transition metal, which passed, and by 20 (24%) in 14 with one, which missed. Its 16 rates of abstraction are off threefold on average, which passed. Its 12 other rates are off twentyfold, and their changes between like cases by 106%, which missed. The worst are its only two of transition metals: Ti(NMe2)4 with NH3 is ten million times too slow, for no known reason, and Fe(CO)4 with H2, which changes spin, 20,000 times too fast. Its 20 activation energies are off by 7 kJ/mol (42%), which missed. In that order CCSD(T), which lacks that Ti case, is off by 6%, 16%, elevenfold, eightfold and 21%. Four more cases have no calculated rate. Nearly all the rates are of silanes and germanes, and none is of Mo, W, Ru, Rh or Ir, nor of an exchange between centres, a silylation, an addition to an oxo or a transfer of O.", "In 47 random cases with a rate, most of them small, a separate search from other random starts gave one over ten times higher in 1 (2%), by 300,000 times, and over ten times lower in 2.", "DFT refines only the potential's lowest saddle for a stage, unless that fails. ", "No site's model was checked against a measurement on a surface. So a small difference between two sites may be chance."], "molecules": {"CoCp(CO)2": {"spin": "singlet", "reacting_bonds": ["Co–C 2.06 Å, order 0.51; summed over that group's 5 donor atoms, 2.08"], "charges_e": ["Co -0.00"], "dipole_D": 2.05, "symmetry_number": 1}, "Si(NH2)4": {"spin": "singlet", "reacting_bonds": ["H–N 1.01 Å, order 0.95"], "dipole_D": 0.01, "symmetry_number": 4}, "Co(NHSi(NH2)3)(CO)2": {"spin": "triplet", "other_spins_over_it_kJ_mol": {"singlet": {"ωB97M-V": 2.9, "PW6B95-D3(BJ)": -3.4, "PBE0-D3(BJ)": -2.2, "r²SCAN-D4": -31.2}}, "reacting_bonds": ["Co–N 1.91 Å, order 0.63"], "charges_e": ["Co +0.13"], "dipole_D": 1.48, "symmetry_number": 1}, "CpH": {"spin": "singlet", "reacting_bonds": ["H–C 1.11 Å, order 0.92"], "dipole_D": 0.49, "symmetry_number": 2}}, "reaction_enthalpy_at_298_K_kJ_mol": {"ωB97M-V": 102.3, "PW6B95-D3(BJ)": 110.3, "PBE0-D3(BJ)": 105.9, "r²SCAN-D4": 140.5, "range": "38.2 kJ/mol, 33% of their mean size", "signs": "agree"}, "of_which_zero_point_kJ_mol": -9.6, "reaction_entropy_at_298_K_J_mol_K": 37.6, "ωB97M-V_reaction_free_energy_at_1_bar_kJ_mol": {"100 °C": 88.9, "200 °C": 86.2, "300 °C": 83.7, "400 °C": 81.3}, "paths": [{"whole_spin": "singlet", "tries": 324, "path": "The lowest found. A lower one may exist.", "stages": [{"saddle_between": "the reactants' complex and the products' complex, by descents on the potential, whose saddle is like this one", "imaginary_mode_cm-1": "1371i", "enthalpy_over_the_free_reactants_at_298_K_kJ_mol": {"ωB97M-V": 138.0, "PW6B95-D3(BJ)": 134.6, "PBE0-D3(BJ)": 115.9, "r²SCAN-D4": 120.5, "range": "22.1 kJ/mol, 17% of their mean size", "signs": "agree"}, "of_which_zero_point_kJ_mol": -9.2, "entropy_at_298_K_J_mol_K": -182.6, "parting": ["Co–C 2.75 Å, order 0.11; summed over that group's 5 donor atoms, 0.23", "H–N 1.38 Å, order 0.30"], "forming": ["Co–N 1.96 Å, order 0.60", "H–C 1.36 Å, order 0.57"], "other_bonds_between_the_two": ["Co–N 2.02 Å, order 0.52"], "charge_on_the_first_reactants_atoms_e": -0.22, "structure_Å": "Co 0.00 0.00 0.00; C 0.64 3.22 0.27; H 0.04 3.73 1.04; C 0.11 2.59 -0.92; H -0.94 2.58 -1.22; C 1.17 2.12 -1.67; H 1.11 1.62 -2.64; C 2.39 2.31 -0.91; H 3.39 2.35 -1.36; C 2.01 3.10 0.26; H 2.70 3.47 1.02; C -1.76 0.07 0.09; O -2.90 0.12 0.19; C 0.01 -0.93 -1.49; O 0.07 -1.57 -2.44; N 1.47 -1.79 2.64; H 2.24 -2.36 2.96; H 0.70 -2.36 2.31; Si 1.81 -0.30 1.89; N 1.94 -0.15 0.19; H 2.48 -0.83 -0.33; H 2.29 1.08 -0.32; N 3.15 0.36 2.71; H 3.67 1.11 2.30; H 3.25 0.31 3.71; N 0.27 0.59 1.92; H 0.37 1.60 1.86; H -0.40 0.35 2.64"}], "lowest_complexes_found": [{"what": "the products' complex", "enthalpy_over_the_free_reactants_at_298_K_kJ_mol": {"ωB97M-V": 84.3, "PW6B95-D3(BJ)": 86.5, "PBE0-D3(BJ)": 78.1, "r²SCAN-D4": 85.1, "range": "8.4 kJ/mol, 10% of their mean size", "signs": "agree"}, "entropy_at_298_K_J_mol_K": -148.3, "parting": ["Co–C 3.66 Å, order 0.00", "H–N 2.69 Å, order 0.03"], "forming": ["Co–N 1.87 Å, order 0.69", "H–C 1.11 Å, order 0.89"], "other_bonds_between_the_two": ["Co–N 2.02 Å, order 0.52"], "charge_on_the_first_reactants_atoms_e": -0.02}]}, {"whole_spin": "triplet", "tries": 336, "path": "The lowest found. A lower one may exist.", "stages": [{"saddle_between": "the reactants' complex and the products' complex, by descents on the potential, whose saddle is like this one", "imaginary_mode_cm-1": "995i", "enthalpy_over_the_free_reactants_at_298_K_kJ_mol": {"ωB97M-V": 128.0, "PW6B95-D3(BJ)": 132.9, "PBE0-D3(BJ)": 117.7, "r²SCAN-D4": 152.2, "range": "34.5 kJ/mol, 26% of their mean size", "signs": "agree"}, "of_which_zero_point_kJ_mol": -20.1, "entropy_at_298_K_J_mol_K": -142.8, "parting": ["Co–C 2.58 Å, order 0.18; summed over that group's 5 donor atoms, 0.36", "H–N 1.46 Å, order 0.26"], "forming": ["Co–N 2.05 Å, order 0.49", "H–C 1.29 Å, order 0.61"], "other_bonds_between_the_two": ["Co–N 2.35 Å, order 0.24"], "charge_on_the_first_reactants_atoms_e": -0.01, "spin_on_them": 1.87, "structure_Å": "Co 0.00 0.00 0.00; C 1.15 1.99 -1.75; H 1.36 1.45 -2.68; C 2.16 2.46 -0.81; H 3.17 2.73 -1.12; C 1.41 3.20 0.21; H 1.87 3.73 1.05; C 0.07 3.02 0.00; H -0.74 3.39 0.63; C -0.10 2.26 -1.24; H -1.06 2.05 -1.73; C -1.77 0.47 0.50; O -2.84 0.72 0.81; C -0.29 -1.27 -1.36; O -0.37 -2.02 -2.20; N 2.01 0.01 0.37; H 2.61 -0.55 -0.22; H 2.25 1.35 -0.17; Si 1.83 -0.47 1.99; N 2.97 -1.49 2.77; H 3.91 -1.17 2.93; H 2.94 -2.49 2.65; N 1.66 0.94 2.93; H 1.42 1.82 2.51; H 1.61 0.94 3.94; N 0.28 -1.33 1.92; H 0.28 -2.28 1.60; H -0.32 -1.26 2.74"}]}], "rates": {"whole_spin": "triplet", "°C": [100, 200, 300, 400], "log10_rate_constant_cm3_per_molecule_and_s": {"ωB97M-V": [-31.7, -28.0, -25.5, -23.8], "PW6B95-D3(BJ)": [-32.4, -28.5, -26.0, -24.2], "PBE0-D3(BJ)": [-30.3, -26.9, -24.6, -23.0], "r²SCAN-D4": [-35.1, -30.7, -27.8, -25.7], "range": [4.8, 3.8, 3.2, 2.7]}, "ωB97M-V_log10_chance_per_collision": [-22.1, -18.5, -16.1, -14.4], "ωB97M-V_limited_at_300_°C_by": "a saddle", "ωB97M-V_tunnelling_factor_at_the_highest_saddle": [1.9, 1.5, 1.3, 1.2]}, "doubts": ["Some of these results are doubtful; see the notes after them."], "notes_on_the_results": {"doubts": ["In the product the new group has bent back and binds the metal again (Co–N 2.18 Å, order 0.33), which lowers its enthalpy and entropy. A surface may not allow that, unless it's by a neighbouring group of the site itself.", "The highest saddle is also held by another of the model's groups (Co–N 2.35 Å, order 0.24). Unless that is a neighbouring group of the site itself, a surface may not offer it, so the saddle may lie too low.", "Co(NHSi(NH2)3)(CO)2 is lower as a singlet in PW6B95-D3(BJ) (3 kJ/mol) and PBE0-D3(BJ) (2 kJ/mol) and r²SCAN-D4 (31 kJ/mol), but every method's values are for the triplet.", "The rate is the triplet path's, which the reactants in their lowest spins can reach only by a change of spin. That crossing wasn't calculated, and can make it far slower.", "The singlet path, which the reactants enter with no crossing, gives a log10 rate constant of -28.4 at 300 °C in ωB97M-V, which is what would remain if they never crossed on the way in."]}, "run_times": ["search over shapes, conformers and spins, with the learned potential OrbMol-v2, 4 runs (11 to 17 atoms): 20 to 109 s each on 4 vCPUs (AMD EPYC, Intel Xeon).", "ωB97X-D3(BJ) relaxations and vibrations, and single points in four functionals, in PySCF, 2 runs (13 to 15 atoms): 249 to 2,814 s each on 8 vCPUs (AMD EPYC).", "ωB97X-D3(BJ) relaxations and vibrations, and single points in four functionals, in PySCF (17 atoms): 3,605 s on 16 vCPUs (AMD EPYC).", "ωB97X-D3(BJ) relaxations and vibrations, and single points in four functionals, in PySCF (11 atoms): 154 s on 4 vCPUs (AMD EPYC).", "search for a reaction's path, with the learned potential OrbMol-v2, 6 runs (28 atoms): 1,193 to 2,771 s each on 16 vCPUs (AMD EPYC, Intel Xeon).", "ωB97X-D3(BJ) saddle search and vibrations, and single points in four functionals, in PySCF, 2 runs (28 atoms): 2,735 to 6,227 s each on 32 vCPUs (AMD EPYC).", "ωB97X-D3(BJ) relaxation of a complex, its vibrations, and single points in four functionals, in PySCF (28 atoms): 3,641 s on 32 vCPUs (AMD EPYC)."]}